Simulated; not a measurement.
{"series": "Selective deposition: Ru(chd)(CO)₃ [tricarbonyl(1,3-cyclohexadiene)ruthenium] on a layer of EtOH [ethanol] on each surface", "what_changes": "the surface", "about": "These values are gathered from the members' own records, and the series may have further members that aren't given here. A pair of members is compared in the methods that have both. The methods disagree on it if two put it in opposite orders, each by more than any stated margin, and it's otherwise too close to tell if one is within that margin. Signs are counted likewise. A percentage is null where the mean size is within the margin. Agreement between methods doesn't show that they're right.", "quantities": [{"quantity": "the whole precursor's adsorption energy on the full layer, in eV", "methods_and_checks": ["Plane-wave PAW DFT on slabs in the DFT code. Learned potentials proposed the structures, r²SCAN+rVV10 converged them, and any other method is a single point on those. Energies have no zero-point terms. Each member has the fastest of its searched reactions, by transition-state theory at 250 °C and 10 Pa, so the sort can change along the series. A product can fall back until its by-product leaves, or until a further step uses it up, which is assumed to take a second. An H atom that splits off an arriving molecule on a metal is assumed not to return. The layer is one packing in a small periodic cell, on an ideal slab, and a missing molecule repeats in every cell. A real layer has a range of gaps, and boundaries and dirt, and can spread aside to make room. A co-reactant can also change it, as by hydrolysing a silane's remaining ligands. So these numbers don't say whether a real film grows. No barrier in a layer has been checked against a measurement. Forty cases on layers were searched again, from another seed and with twice the effort. In r²SCAN+rVV10, 76 bound states moved by 0.06 eV on average (5% of the binding), and three were lower by 0.2 to 0.9 eV. 126 reactions' tops moved by 0.15 eV (13% of their mean distance from the gas's level): 12 were lower by 0.2 to 1.3 eV, and 14 higher by 0.2 to 1.0. So the fastest rate at 250 °C moved over a hundredfold on 17 of 75 faces. Both searches share their potentials and their rules for sites, and can miss the same path. These are calculated steps on ideal slabs, and no forecast of whether or where a film grows, even where the methods agree. A rule that we built on such steps called 22 of 50 published cases of selective deposition rightly (44%), where always saying “no selectivity” gets 25."], "members": [{"member": "bare Ru(0001)", "note": "It binds more strongly beyond a barrier to its entry.", "r²SCAN+rVV10": -0.48, "rev-vdW-DF2": -0.4, "optB88-vdW": -0.61}, {"member": "bare TiN(100)", "r²SCAN+rVV10": -0.48, "rev-vdW-DF2": -0.4, "optB88-vdW": -0.61}], "agreement": {"margin": 0.1, "all methods": {"on_each_member's_sign": {"agree": 2, "disagree": 0}, "on_each_pair's_order": {"agree": 0, "disagree": 0, "too_close_to_tell": 1}}, "rev-vdW-DF2 against r²SCAN+rVV10": {"on_each_member's_sign": {"agree": 2, "disagree": 0}, "on_each_pair's_order": {"agree": 0, "disagree": 0, "too_close_to_tell": 1}, "mean_difference": 0.08, "mean_absolute_difference_as_percent_of_the_mean_size": 16.7, "mean_absolute_difference_in_changes_between_members_as_percent_of_their_mean_size": null}, "optB88-vdW against r²SCAN+rVV10": {"on_each_member's_sign": {"agree": 2, "disagree": 0}, "on_each_pair's_order": {"agree": 0, "disagree": 0, "too_close_to_tell": 1}, "mean_difference": -0.13, "mean_absolute_difference_as_percent_of_the_mean_size": 27.1, "mean_absolute_difference_in_changes_between_members_as_percent_of_their_mean_size": null}}}, {"quantity": "the energy of the fastest reaction's top on the full layer, from the reactants, in eV", "methods_and_checks": ["Plane-wave PAW DFT on slabs in the DFT code. Learned potentials proposed the structures, r²SCAN+rVV10 converged them, and any other method is a single point on those. Energies have no zero-point terms. Each member has the fastest of its searched reactions, by transition-state theory at 250 °C and 10 Pa, so the sort can change along the series. A product can fall back until its by-product leaves, or until a further step uses it up, which is assumed to take a second. An H atom that splits off an arriving molecule on a metal is assumed not to return. The layer is one packing in a small periodic cell, on an ideal slab, and a missing molecule repeats in every cell. A real layer has a range of gaps, and boundaries and dirt, and can spread aside to make room. A co-reactant can also change it, as by hydrolysing a silane's remaining ligands. So these numbers don't say whether a real film grows. No barrier in a layer has been checked against a measurement. Forty cases on layers were searched again, from another seed and with twice the effort. In r²SCAN+rVV10, 76 bound states moved by 0.06 eV on average (5% of the binding), and three were lower by 0.2 to 0.9 eV. 126 reactions' tops moved by 0.15 eV (13% of their mean distance from the gas's level): 12 were lower by 0.2 to 1.3 eV, and 14 higher by 0.2 to 1.0. So the fastest rate at 250 °C moved over a hundredfold on 17 of 75 faces. Both searches share their potentials and their rules for sites, and can miss the same path. These are calculated steps on ideal slabs, and no forecast of whether or where a film grows, even where the methods agree. A rule that we built on such steps called 22 of 50 published cases of selective deposition rightly (44%), where always saying “no selectivity” gets 25."], "members": [{"member": "bare Ru(0001)", "note": "Ru(chd)(CO)₃ → Ru(chd)(CO)₂* + CO*. Its top is a constrained structure, and no saddle. Somewhere on its path inhibitors have moved across the face, with no barrier calculated for that.", "rev-vdW-DF2": 0.52, "optB88-vdW": 0.24}, {"member": "bare TiN(100)", "note": "Ru(chd)(CO)₃ → C₉H₇O₃Ru* + H*, by C–H scission, on the face's metal atoms. Its top is a constrained structure, and no saddle.", "r²SCAN+rVV10": 2.95, "rev-vdW-DF2": 3.31, "optB88-vdW": 3.12}]}, {"quantity": "the whole precursor's adsorption energy on the layer with one molecule missing, in eV", "methods_and_checks": ["Plane-wave PAW DFT on slabs in the DFT code. Learned potentials proposed the structures, r²SCAN+rVV10 converged them, and any other method is a single point on those. Energies have no zero-point terms. Each member has the fastest of its searched reactions, by transition-state theory at 250 °C and 10 Pa, so the sort can change along the series. A product can fall back until its by-product leaves, or until a further step uses it up, which is assumed to take a second. An H atom that splits off an arriving molecule on a metal is assumed not to return. The layer is one packing in a small periodic cell, on an ideal slab, and a missing molecule repeats in every cell. A real layer has a range of gaps, and boundaries and dirt, and can spread aside to make room. A co-reactant can also change it, as by hydrolysing a silane's remaining ligands. So these numbers don't say whether a real film grows. No barrier in a layer has been checked against a measurement. Forty cases on layers were searched again, from another seed and with twice the effort. In r²SCAN+rVV10, 76 bound states moved by 0.06 eV on average (5% of the binding), and three were lower by 0.2 to 0.9 eV. 126 reactions' tops moved by 0.15 eV (13% of their mean distance from the gas's level): 12 were lower by 0.2 to 1.3 eV, and 14 higher by 0.2 to 1.0. So the fastest rate at 250 °C moved over a hundredfold on 17 of 75 faces. Both searches share their potentials and their rules for sites, and can miss the same path. These are calculated steps on ideal slabs, and no forecast of whether or where a film grows, even where the methods agree. A rule that we built on such steps called 22 of 50 published cases of selective deposition rightly (44%), where always saying “no selectivity” gets 25."], "members": [{"member": "bare Ru(0001)", "r²SCAN+rVV10": -0.68, "rev-vdW-DF2": -0.6, "optB88-vdW": -0.88}, {"member": "bare TiN(100)", "r²SCAN+rVV10": -0.71, "rev-vdW-DF2": -0.56, "optB88-vdW": -0.86}], "agreement": {"margin": 0.1, "all methods": {"on_each_member's_sign": {"agree": 2, "disagree": 0}, "on_each_pair's_order": {"agree": 0, "disagree": 0, "too_close_to_tell": 1}}, "rev-vdW-DF2 against r²SCAN+rVV10": {"on_each_member's_sign": {"agree": 2, "disagree": 0}, "on_each_pair's_order": {"agree": 0, "disagree": 0, "too_close_to_tell": 1}, "mean_difference": 0.115, "mean_absolute_difference_as_percent_of_the_mean_size": 16.5, "mean_absolute_difference_in_changes_between_members_as_percent_of_their_mean_size": null}, "optB88-vdW against r²SCAN+rVV10": {"on_each_member's_sign": {"agree": 2, "disagree": 0}, "on_each_pair's_order": {"agree": 0, "disagree": 0, "too_close_to_tell": 1}, "mean_difference": -0.175, "mean_absolute_difference_as_percent_of_the_mean_size": 25.2, "mean_absolute_difference_in_changes_between_members_as_percent_of_their_mean_size": null}}}, {"quantity": "the energy of the fastest reaction's top on the layer with one molecule missing, from the reactants, in eV", "methods_and_checks": ["Plane-wave PAW DFT on slabs in the DFT code. Learned potentials proposed the structures, r²SCAN+rVV10 converged them, and any other method is a single point on those. Energies have no zero-point terms. Each member has the fastest of its searched reactions, by transition-state theory at 250 °C and 10 Pa, so the sort can change along the series. A product can fall back until its by-product leaves, or until a further step uses it up, which is assumed to take a second. An H atom that splits off an arriving molecule on a metal is assumed not to return. The layer is one packing in a small periodic cell, on an ideal slab, and a missing molecule repeats in every cell. A real layer has a range of gaps, and boundaries and dirt, and can spread aside to make room. A co-reactant can also change it, as by hydrolysing a silane's remaining ligands. So these numbers don't say whether a real film grows. No barrier in a layer has been checked against a measurement. Forty cases on layers were searched again, from another seed and with twice the effort. In r²SCAN+rVV10, 76 bound states moved by 0.06 eV on average (5% of the binding), and three were lower by 0.2 to 0.9 eV. 126 reactions' tops moved by 0.15 eV (13% of their mean distance from the gas's level): 12 were lower by 0.2 to 1.3 eV, and 14 higher by 0.2 to 1.0. So the fastest rate at 250 °C moved over a hundredfold on 17 of 75 faces. Both searches share their potentials and their rules for sites, and can miss the same path. These are calculated steps on ideal slabs, and no forecast of whether or where a film grows, even where the methods agree. A rule that we built on such steps called 22 of 50 published cases of selective deposition rightly (44%), where always saying “no selectivity” gets 25."], "members": [{"member": "bare Ru(0001)", "note": "Ru(chd)(CO)₃ → C₉H₇O₃Ru* + H*, by C–H scission. Somewhere on its path inhibitors have moved across the face, with no barrier calculated for that.", "r²SCAN+rVV10": -0.07, "rev-vdW-DF2": 0.55, "optB88-vdW": 0.34}, {"member": "bare TiN(100)", "note": "Ru(chd)(CO)₃ → Ru(chd)(CO)₂* + CO*.", "r²SCAN+rVV10": 0.88, "rev-vdW-DF2": 1.43, "optB88-vdW": 0.95}], "agreement": {"margin": 0.1, "all methods": {"on_each_member's_sign": {"agree": 1, "disagree": 0, "too_close_to_tell": 1}, "on_each_pair's_order": {"agree": 1, "disagree": 0}}, "rev-vdW-DF2 against r²SCAN+rVV10": {"on_each_member's_sign": {"agree": 1, "disagree": 0, "too_close_to_tell": 1}, "on_each_pair's_order": {"agree": 1, "disagree": 0}, "mean_difference": 0.585, "mean_absolute_difference_as_percent_of_the_mean_size": 123.2, "mean_absolute_difference_in_changes_between_members_as_percent_of_their_mean_size": 7.4}, "optB88-vdW against r²SCAN+rVV10": {"on_each_member's_sign": {"agree": 1, "disagree": 0, "too_close_to_tell": 1}, "on_each_pair's_order": {"agree": 1, "disagree": 0}, "mean_difference": 0.24, "mean_absolute_difference_as_percent_of_the_mean_size": 50.5, "mean_absolute_difference_in_changes_between_members_as_percent_of_their_mean_size": 35.8}}}]}